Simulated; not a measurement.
{"material": "Cmcm InI(010) on R-3m ScAlCO(01-12)", "family": "junctions of semiconductors and insulators", "design": {"substrate": "ScAlCO", "film": "InI", "fit": 1}, "method": "One abrupt interface between two stoichiometric slabs in vacuum, at 0 K, with the film strained to the substrate. Indices are on the axes of each space group's standard setting. Each crystal was relaxed beforehand in r²SCAN+rVV10 in VASP. The learned potential PET-MAD ranked its faces and endings, and with D3 chose the arrangement, and but for magnetic metals and some other magnets set the film's thinning and inner displacements and each slab's far face, which DFT holds as they are. r²SCAN+rVV10 in our DFT code (PAW, 480 eV, dipole correction) relaxed up to 6 Å on each side of the interface, and the same atoms of each slab alone, for up to three pairs of endings. The values are those of the pair with the highest work of separation less the cost of its two cuts, which is the potential's less what the bare slabs gain in DFT. Band edges are those of the unstrained bulk crystals in HSE06, plus any spin–orbit shift from r²SCAN in VASP, lined up by the atoms' potentials in each slab's middle, and followed to the interface along any field there.", "check_against_measurements": {"summary": "The valence offsets were compared with published measurements on 103 pairs, whatever face was measured, and the conduction offsets on 40, many of them derived from measured gaps. They were 0.91 and 0.93 eV off (root mean square). Half of the valence offsets were within 0.38 eV, but 19 missed by over 1 eV, and the worst by 3.9 eV. Sorted afterwards, those with a face that is said to be made neutral by a partly filled plane, or with a warning of a field, did no better than predicting no change, and those with a gap of over 6 eV were about 1.2 eV off. The work and the dipole are unchecked. About a fifth of the library was added after this comparison: most of its magnets, ordered alloys and semimetals, every crystal of over 24 atoms, and those with Pr, Nd or a noble gas.", "properties": {"valence offset": {"bar": "missed, with a mean error in a change of 0.92 eV, against a bar of 0.35 and 1.76 for predicting no change", "least_change_taken_as_resolved": "0.95 eV"}, "conduction offset": {"bar": "missed, with a mean error in a change of 0.70 eV, against a bar of 0.35 and 1.42 for predicting no change", "least_change_taken_as_resolved": "0.95 eV"}}}, "known_limit": "Our DFT code often warns that a k-mesh, which is shifted off Γ, lacks the crystal's symmetry. For 107 bulk crystals with that warning, the HSE06 gaps were within 0.1 eV of VASP's. Its effect on the slabs is untested.", "warnings": ["Nothing tests how far the two crystals would react in time, or whether this interface could be grown. Other faces, endings or oxygen contents can give very different values."], "caution": "Some of these results are doubtful; see the notes after them.", "substrate": {"formula": "ScAlCO", "space_group": "R-3m", "lattice_lengths_A": [3.268, 3.268, 30.049], "face": "(01-12)", "cells_in_the_ending": 1, "outer_planes_before_relaxing": "Al, O at 0.3 Å, C at 0.8 Å, Sc₂ at 1.5 Å (the cut goes through a plane of Al₂O, and leaves it partly filled, with Al)", "on_the_relaxed_bare_face": "each element's outermost atom lies at a depth of 0.0 Å for Al, 0.1 Å for O, 0.4 Å for C and 1.1 Å for Sc", "hse06_gap_eV": 1.17, "r2scan_rvv10_gap_without_spin_orbit_coupling_eV": 0.6, "spin_orbit_coupling_included": false, "bare_ionisation_energy_eV": 3.65, "bare_electron_affinity_eV": 2.48}, "film": {"formula": "InI", "space_group": "Cmcm", "lattice_lengths_A": [4.852, 12.628, 4.711], "face": "(010)", "cells_in_the_ending": 1, "outer_planes_before_relaxing": "In, I at 0.6 Å", "on_the_relaxed_bare_face": "each element's outermost atom lies at a depth of 0.0 Å for In and 0.6 Å for I", "note": "The lattice lengths are the unstrained crystal's, and the bare levels the strained film's.", "hse06_gap_eV": 1.42, "r2scan_rvv10_gap_without_spin_orbit_coupling_eV": 1.26, "spin_orbit_coupling_included": true, "bare_ionisation_energy_eV": 4.61, "bare_electron_affinity_eV": 3.2}, "fit": "3 cells of InI(010) on 2 of ScAlCO(01-12), with [101] along [2-1-10], in 66.6 Å² and 176 atoms; the film is strained by +1.0% and −3.8% in the plane and +1.2% along its normal", "values": {"valence_offset_eV": -1.15, "conduction_offset_eV": -0.9, "work_of_separation_J_per_m2": 0.47, "shortest_distance_across_A": 2.78, "interface_dipole_eV": -0.19, "alignment": "staggered (type II), with the lower conduction edge in InI and the higher valence edge in ScAlCO"}, "standard_errors": {"valence_offset_eV": 0.2, "conduction_offset_eV": 0.2, "interface_dipole_eV": 0.2}, "definitions": {"valence_offset_eV": "The film's valence edge less the substrate's.", "conduction_offset_eV": "The film's conduction edge less the substrate's.", "work_of_separation_J_per_m2": "The energy to part the interface into two relaxed slabs, with the film still strained.", "shortest_distance_across_A": "The shortest distance between an atom of the substrate and one of the film.", "interface_dipole_eV": "How far joining raises the film's levels against the substrate's, from where a common vacuum level puts them.", "standard_errors": "Rough allowances for tied endings, a field in a slab, charge in r²SCAN's bands or a semimetal's gap on the k-mesh. They aren't statistical, and leave out the method's own error."}, "search": ["the learned potential PET-MAD, with D3's dispersion, relaxed 32 placings, and has a work of separation of 0.47 J/m² for this one", "ScAlCO ends, before relaxing and in one cell of its face, in Al, O at 0.3 Å, C at 0.8 Å, Sc₂ at 1.5 Å (the cut goes through a plane of Al₂O, and leaves it partly filled, with Al)", "InI ends, before relaxing and in one cell of its face, in In, I at 0.6 Å"], "other_endings": [], "bonding": "shortest distance across 2.78 Å (In–Al, the film's atom first); contacts within 1.17 times their covalent radii and 0.7 Å of both atoms' shortest: In–Al 1.5 per nm² at 2.78 Å, I–Al 1.5 per nm² at 2.89 Å, In–Sc 3.0 per nm² at 3.07–3.57 Å", "structure": {"cell_A": [[-6.537, 0.0, 0.0], [-3.268, -10.192, 0.0], [0.0, 0.0, 60.48]], "symbols": "Al O C Sc Sc C O Al Al O C Sc Sc C O Al Al O C Sc Sc C O Al Al O C Sc Sc C O Al Al O C Sc Sc C O Al Al O C Sc Sc C O Al Al O C Sc Sc C O Al Al O C Sc Sc C O Al Al O C Sc Sc C O Al Al O C Sc Sc C O Al Al O C Sc Sc C O Al Al O C Sc Sc C O Al Al O C Sc Sc C O Al Al O C Sc Sc C O Al Al O C Sc Sc C O Al Al O C Sc Sc C O Al In I I In In I I In In I I In In I I In In I I In In I I In In I I In In I I In In I I In In I I In In I I In In I I In", "substrate_atoms": 128, "positions_from_the_learned_potential_A": [[-6.54, -1.1, 6.74], [-6.54, -2.88, 6.83], [-4.9, -0.23, 7.19], [-4.9, -3.59, 7.88], [-6.54, -8.67, 7.87], [-4.9, -7.25, 8.52], [-6.54, -4.49, 8.96], [-4.9, -0.52, 9.22], [-6.54, -6.31, 9.26], [-4.9, -2.35, 9.54], [-6.54, -9.85, 9.96], [-6.54, -3.21, 10.66], [-4.9, -8.21, 10.65], [-6.54, -6.61, 11.29], [-4.9, -3.95, 11.76], [-6.54, -0.01, 11.96], [-4.9, -5.75, 12.08], [-6.54, -1.81, 12.3], [-4.9, -9.33, 12.76], [-4.9, -2.62, 13.41], [-6.54, -7.72, 13.41], [-4.9, -6.1, 14.07], [-6.54, -3.43, 14.52], [-4.9, -9.68, 14.74], [-6.54, -5.23, 14.86], [-4.9, -1.29, 15.08], [-6.54, -8.8, 15.54], [-6.54, -2.1, 16.19], [-4.9, -7.19, 16.19], [-6.54, -5.58, 16.85], [-4.9, -2.9, 17.31], [-6.54, -9.16, 17.52], [-4.9, -4.7, 17.65], [-6.54, -0.76, 17.86], [-4.9, -8.28, 18.32], [-4.9, -1.57, 18.98], [-6.54, -6.67, 18.98], [-4.9, -5.06, 19.63], [-6.54, -2.38, 20.09], [-4.9, -8.63, 20.31], [-3.27, -4.18, 20.43], [-4.9, -0.24, 20.65], [-6.54, -7.76, 21.1], [-6.54, -1.05, 21.76], [-4.9, -6.14, 21.76], [-3.27, -4.53, 22.41], [-4.9, -1.86, 22.87], [-6.54, -8.09, 23.08], [-4.9, -3.67, 23.22], [-3.27, -9.9, 23.4], [-4.9, -7.25, 23.87], [-4.9, -0.46, 24.51], [-6.54, -5.64, 24.54], [-4.9, -4.02, 25.21], [-6.54, -1.31, 25.63], [-4.91, -7.56, 25.91], [-3.26, -3.15, 25.95], [-4.94, -9.37, 26.19], [-6.54, -6.6, 26.65], [-3.28, -0.15, 27.29], [-4.9, -5.19, 27.33], [-3.24, -3.42, 27.95], [-4.95, -0.8, 28.27], [-4.91, -2.59, 28.45], [-3.27, -1.1, 6.74], [-3.27, -2.88, 6.83], [-1.63, -0.23, 7.19], [-1.63, -3.59, 7.88], [-3.27, -8.67, 7.87], [-8.17, -7.25, 8.52], [-3.27, -4.49, 8.96], [-1.63, -0.52, 9.22], [-3.27, -6.31, 9.26], [-1.64, -2.35, 9.54], [-3.27, -9.85, 9.96], [-3.27, -3.21, 10.66], [-8.17, -8.21, 10.65], [-3.27, -6.61, 11.29], [-1.63, -3.95, 11.76], [-3.27, -0.01, 11.96], [-8.17, -5.75, 12.08], [-3.27, -1.81, 12.3], [-8.17, -9.33, 12.76], [-1.63, -2.62, 13.41], [-3.27, -7.72, 13.41], [-8.17, -6.1, 14.07], [-3.27, -3.43, 14.52], [-8.17, -9.68, 14.74], [-3.27, -5.23, 14.86], [-1.63, -1.29, 15.08], [-3.27, -8.8, 15.54], [-3.27, -2.1, 16.19], [-8.17, -7.19, 16.19], [-3.27, -5.58, 16.85], [-1.63, -2.9, 17.31], [-3.27, -9.16, 17.52], [-1.63, -4.7, 17.65], [-3.27, -0.76, 17.86], [-8.17, -8.28, 18.32], [-1.63, -1.57, 18.98], [-3.27, -6.67, 18.98], [-1.63, -5.06, 19.63], [-3.27, -2.38, 20.09], [-8.17, -8.63, 20.31], [-6.54, -4.18, 20.43], [-1.63, -0.24, 20.65], [-3.27, -7.76, 21.1], [-3.27, -1.05, 21.76], [-8.17, -6.14, 21.76], [-6.54, -4.53, 22.41], [-1.63, -1.86, 22.87], [-3.27, -8.09, 23.08], [-1.64, -3.67, 23.21], [-6.54, -9.9, 23.4], [-8.17, -7.24, 23.87], [-1.64, -0.45, 24.51], [-3.27, -5.65, 24.54], [-1.63, -4.02, 25.19], [-3.27, -1.33, 25.6], [-8.17, -7.56, 25.91], [-6.54, -3.15, 25.96], [-8.15, -9.36, 26.18], [-3.27, -6.63, 26.65], [-0.01, -0.03, 27.27], [-8.18, -5.17, 27.29], [-6.54, -3.5, 27.96], [-1.62, -0.8, 28.3], [-1.6, -2.59, 28.56], [-2.67, -7.57, 53.74], [-5.94, -0.77, 53.08], [-2.67, -0.78, 50.5], [-5.94, -0.79, 49.85], [-7.57, -9.28, 47.37], [-4.3, -9.28, 46.72], [-7.56, -9.29, 44.12], [-4.3, -2.49, 43.48], [-2.66, -7.58, 40.97], [-5.93, -0.79, 40.33], [-2.66, -0.79, 37.73], [-5.93, -0.79, 37.09], [-7.38, -9.1, 34.49], [-4.01, -9.27, 33.78], [-7.14, -9.25, 31.19], [-4.4, -2.54, 31.17], [-2.67, -0.78, 53.74], [-2.68, -4.17, 53.08], [-5.93, -4.18, 50.5], [-2.67, -4.19, 49.85], [-1.03, -2.49, 47.37], [-4.3, -2.49, 46.72], [-1.03, -2.49, 44.12], [-7.56, -5.89, 43.48], [-2.66, -0.79, 40.97], [-2.66, -4.19, 40.33], [-5.93, -4.19, 37.73], [-2.66, -4.19, 37.09], [-1.06, -2.55, 34.81], [-4.38, -2.49, 34.13], [-1.29, -2.47, 31.37], [-7.38, -5.96, 30.22], [-5.94, -4.18, 53.74], [-5.94, -7.57, 53.08], [-2.67, -7.58, 50.5], [-5.94, -7.59, 49.85], [-4.3, -5.88, 47.37], [-7.57, -5.88, 46.72], [-4.3, -5.89, 44.12], [-4.3, -9.29, 43.48], [-5.93, -4.19, 40.97], [-5.93, -7.58, 40.33], [-2.66, -7.59, 37.73], [-5.93, -7.59, 37.09], [-4.27, -6.02, 34.58], [-7.59, -5.83, 33.79], [-4.35, -5.81, 31.11], [-3.98, -9.11, 30.54]], "relaxed_positions_A": [[-6.54, -1.1, 6.74], [-6.54, -2.88, 6.83], [-4.9, -0.23, 7.19], [-4.9, -3.59, 7.88], [-6.54, -8.67, 7.87], [-4.9, -7.25, 8.52], [-6.54, -4.49, 8.96], [-4.9, -0.52, 9.22], [-6.54, -6.31, 9.26], [-4.9, -2.35, 9.54], [-6.54, -9.85, 9.96], [-6.54, -3.21, 10.66], [-4.9, -8.21, 10.65], [-6.54, -6.61, 11.29], [-4.9, -3.95, 11.76], [-6.54, -0.01, 11.96], [-4.9, -5.75, 12.08], [-6.54, -1.81, 12.3], [-4.9, -9.33, 12.76], [-4.9, -2.62, 13.41], [-6.54, -7.72, 13.41], [-4.9, -6.1, 14.07], [-6.54, -3.43, 14.52], [-4.9, -9.68, 14.74], [-6.54, -5.23, 14.86], [-4.9, -1.29, 15.08], [-6.54, -8.8, 15.54], [-6.54, -2.1, 16.19], [-4.9, -7.19, 16.19], [-6.54, -5.58, 16.85], [-4.9, -2.9, 17.31], [-6.54, -9.16, 17.52], [-4.9, -4.7, 17.65], [-6.54, -0.76, 17.86], [-4.9, -8.28, 18.32], [-4.9, -1.57, 18.98], [-6.54, -6.67, 18.98], [-4.9, -5.06, 19.63], [-6.54, -2.38, 20.09], [-4.9, -8.63, 20.31], [-3.27, -4.18, 20.43], [-4.9, -0.24, 20.65], [-6.54, -7.76, 21.1], [-6.54, -1.05, 21.76], [-4.9, -6.14, 21.76], [-3.27, -4.53, 22.41], [-4.9, -1.86, 22.87], [-6.54, -8.1, 23.08], [-4.9, -3.66, 23.21], [-3.27, -9.91, 23.41], [-4.91, -7.23, 23.88], [-4.9, -0.48, 24.52], [-6.53, -5.65, 24.53], [-4.9, -4.03, 25.21], [-6.54, -1.32, 25.64], [-4.91, -7.57, 25.91], [-3.27, -3.15, 25.95], [-4.94, -9.38, 26.17], [-6.54, -6.62, 26.66], [-3.28, -0.16, 27.29], [-4.89, -5.19, 27.31], [-3.25, -3.42, 27.95], [-4.96, -0.8, 28.25], [-4.91, -2.58, 28.48], [-3.27, -1.1, 6.74], [-3.27, -2.88, 6.83], [-1.63, -0.23, 7.19], [-1.63, -3.59, 7.88], [-3.27, -8.67, 7.87], [-8.17, -7.25, 8.52], [-3.27, -4.49, 8.96], [-1.63, -0.52, 9.22], [-3.27, -6.31, 9.26], [-1.64, -2.35, 9.54], [-3.27, -9.85, 9.96], [-3.27, -3.21, 10.66], [-8.17, -8.21, 10.65], [-3.27, -6.61, 11.29], [-1.63, -3.95, 11.76], [-3.27, -0.01, 11.96], [-8.17, -5.75, 12.08], [-3.27, -1.81, 12.3], [-8.17, -9.33, 12.76], [-1.63, -2.62, 13.41], [-3.27, -7.72, 13.41], [-8.17, -6.1, 14.07], [-3.27, -3.43, 14.52], [-8.17, -9.68, 14.74], [-3.27, -5.23, 14.86], [-1.63, -1.29, 15.08], [-3.27, -8.8, 15.54], [-3.27, -2.1, 16.19], [-8.17, -7.19, 16.19], [-3.27, -5.58, 16.85], [-1.63, -2.9, 17.31], [-3.27, -9.16, 17.52], [-1.63, -4.7, 17.65], [-3.27, -0.76, 17.86], [-8.17, -8.28, 18.32], [-1.63, -1.57, 18.98], [-3.27, -6.67, 18.98], [-1.63, -5.06, 19.63], [-3.27, -2.38, 20.09], [-8.17, -8.63, 20.31], [-6.54, -4.18, 20.43], [-1.63, -0.24, 20.65], [-3.27, -7.76, 21.1], [-3.27, -1.05, 21.76], [-8.17, -6.14, 21.76], [-6.54, -4.53, 22.41], [-1.63, -1.86, 22.87], [-3.27, -8.1, 23.08], [-1.64, -3.66, 23.21], [-6.54, -9.91, 23.4], [-8.17, -7.23, 23.88], [-1.64, -0.48, 24.52], [-3.27, -5.66, 24.53], [-1.63, -4.03, 25.2], [-3.27, -1.34, 25.59], [-8.16, -7.57, 25.91], [-6.53, -3.15, 25.96], [-8.14, -9.38, 26.17], [-3.27, -6.65, 26.66], [-0.01, 0.02, 27.26], [-8.18, -5.15, 27.26], [-6.53, -3.52, 27.99], [-1.6, -0.8, 28.29], [-1.6, -2.58, 28.54], [-2.68, -7.55, 53.77], [-5.95, -0.75, 53.11], [-2.67, -0.76, 50.53], [-5.94, -0.77, 49.88], [-7.57, -9.26, 47.39], [-4.3, -9.26, 46.75], [-7.57, -9.26, 44.15], [-4.3, -2.47, 43.51], [-2.67, -7.56, 41.0], [-5.93, -0.77, 40.36], [-2.66, -0.77, 37.76], [-5.93, -0.77, 37.12], [-7.41, -9.08, 34.48], [-4.07, -9.27, 33.85], [-7.21, -9.22, 31.24], [-4.37, -2.49, 31.2], [-2.68, -0.76, 53.77], [-2.68, -4.15, 53.11], [-5.94, -4.16, 50.53], [-2.67, -4.17, 49.88], [-1.03, -2.47, 47.39], [-4.3, -2.47, 46.75], [-1.03, -2.47, 44.15], [-7.57, -5.87, 43.51], [-2.67, -0.77, 41.0], [-2.67, -4.17, 40.36], [-5.93, -4.17, 37.76], [-2.66, -4.17, 37.12], [-1.07, -2.55, 34.74], [-4.38, -2.48, 34.17], [-1.28, -2.45, 31.41], [-7.23, -5.87, 30.08], [-5.94, -4.16, 53.77], [-5.95, -7.55, 53.11], [-2.67, -7.56, 50.53], [-5.94, -7.57, 49.88], [-4.3, -5.86, 47.39], [-7.57, -5.86, 46.75], [-4.3, -5.87, 44.15], [-4.3, -9.27, 43.51], [-5.93, -4.17, 41.0], [-5.93, -7.56, 40.36], [-2.66, -7.57, 37.76], [-5.93, -7.57, 37.12], [-4.28, -6.0, 34.54], [-7.58, -5.81, 33.89], [-4.31, -5.8, 31.22], [-4.0, -9.07, 30.57]], "largest_force_eV_per_A": 0.029}, "notes_on_the_results": {"warnings": ["ScAlCO's bare levels, and so the dipole, are those of its partly filled plane, and may be far from a real surface's. So may the line-up, where the crystals hardly bond.", "In r²SCAN's narrower gaps the two crystals' bands overlap, so charge that passes between them may make the offsets too small."]}, "run_times": ["structure search with the learned potential PET-MAD and D3 (176 atoms): 246 s on 16 vCPUs (AMD EPYC).", "r²SCAN+rVV10 potentials and edges of a bulk crystal in our DFT code, 2 runs (4 to 8 atoms): 4 to 5 s each on 16 vCPUs (AMD EPYC).", "HSE06 band edges of a bulk crystal in our DFT code, 2 runs (4 to 8 atoms): 6 to 8 s each on 16 vCPUs (AMD EPYC).", "r²SCAN+rVV10 relaxation of a slab in our DFT code, 3 runs (48 to 176 atoms): 45 to 648 s each on 16 vCPUs (Intel Xeon).", "r²SCAN+rVV10 single point of a slab in our DFT code, 3 runs (48 to 176 atoms): 34 to 311 s each on 16 vCPUs (Intel Xeon)."]}